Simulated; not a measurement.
{"formula": "Mg3Si2As4", "space_group": "C2/c", "property": "band gap", "method": {"name": "HSE06, without phonons or spin–orbit coupling, but for the values that name the coupling", "program": "dft", "known_error": "In our tests on 150 semiconductors to which it gave 1 to 4 eV, HSE06 missed the measured gap by 0.3 eV on average, and was up to about 1 eV too narrow in ionic ones."}, "notes": ["HSE06's band edges were sought on its k-mesh, at points where the ground state's bands lie at or near their edges, and where its own levels pointed to a narrower gap. So a place that symmetry doesn't fix is usually taken from those bands, and is only rough.", "Coordinates of k are in the reciprocal axes of the conventional cell."], "values": {"band_gap_eV": 1.19, "gap_type": "indirect", "valence_top_at": "near k = (0.2, 1, 0.19)", "conduction_bottom_at": "near k = (0.5, 0, −0.25)", "least_direct_gap_eV": 1.38, "least_direct_gap_at": "near k = (0.55, 0, −0.25)", "band_gap_with_spin_orbit_eV": 1.17}, "structure": {"cell": {"a": 8.523, "b": 15.453, "c": 6.659, "beta": 122.87}, "sites": [["Mg", "4e", 0, 0.0562, 0.25], ["Mg", "4e", 0, 0.3248, 0.25], ["Mg", "4e", 0, 0.5636, 0.25], ["Si", "8f", 0.1605, 0.1764, 0.8474], ["As", "8f", 0.2468, 0.3073, 0.7474], ["As", "8f", 0.2479, 0.4448, 0.2619]], "relaxed_in": "r²SCAN", "starting_structure": "a guess, made by putting other elements into another crystal's structure, and relaxing or resizing it with learned potentials"}, "ground_state": {"method": "r²SCAN", "program": "dft", "energy_above_hull_meV_per_atom": 79, "band_gap_eV": 1.04, "magnetic_order": "none"}, "notes_on_the_results": {"notes": ["The gap with spin–orbit coupling is HSE06's, less the 0.02 eV that the coupling takes from the gap in r²SCAN on this structure."]}, "run_times": {"this_property": ["HSE06 single point with band energies (18 atoms, 40 k-points, bands at 11 k-points): 40 s on 16 vCPUs (AMD EPYC).", "r²SCAN+SOC single point with band energies (18 atoms, 36 k-points, with a search for the band edges over many further k-points): 26 s on 16 vCPUs (AMD EPYC).", "Together these used 18 vCPU-minutes.", "Of these, the runs added for a study of the band edges with spin–orbit coupling (methods run: r²SCAN+SOC) used 6.9 vCPU-minutes.", "A calculation may also rest on runs that weren't added for it."]}}